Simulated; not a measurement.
{"material": "Pnma Ni₂Si(001) on Ia-3d Gd₃Ga₅O₁₂(110)", "family": "metals on semiconductors and insulators", "design": {"substrate": "Gd3Ga5O12", "film": "Ni2Si", "fit": 1}, "method": "One abrupt interface between two stoichiometric slabs in vacuum, at 0 K, with the film strained to the substrate. Indices are on the axes of each space group's standard setting. Each crystal was relaxed beforehand in r²SCAN+rVV10 in VASP. The learned potential PET-MAD ranked its faces and endings, and with D3 chose the arrangement, and but for magnetic metals and some other magnets set the film's thinning and inner displacements and each slab's far face, which DFT holds as they are. r²SCAN+rVV10 in our DFT code (PAW, 480 eV, dipole correction) relaxed up to 6 Å on each side of the interface, and the same atoms of each slab alone, for up to three pairs of endings. The values are those of the pair with the highest work of separation less the cost of its two cuts, which is the potential's less what the bare slabs gain in DFT. Band edges are those of the unstrained bulk crystals in HSE06, plus any spin–orbit shift from r²SCAN in VASP, lined up by the atoms' potentials in each slab's middle, and followed to the interface along any field there.", "check_against_measurements": {"summary": "The barriers were compared with published measurements on 249 pairs, whatever face was measured and with a pair's two barriers related by its measured gap, and were 0.45 eV off for electrons and 0.53 for holes (root mean square), with the largest misses on wide gaps. Their differences between two substrates under one metal beat predicting none, though for electrons only narrowly without the gaps of over 5 eV, but those between two metals on one substrate didn't: they were 0.44 eV off against 0.38, though 70% of those measured at 0.2 eV or more had the right sign. The works were compared with those of 62 pairs, mostly from liquid drops on ceramics or glass and then raised by 28% (the median by which the solid metals' calculated surface energies exceed their liquids' measured surface tensions), and were 0.76 J/m² too high on average, most of all on nitrides, SiC and diamond, and their differences were worse than predicting none (1.04 against 0.54 J/m²). The dipole is unchecked. Where two metals' barriers were calculated to differ by 0.65 eV or more, the measured difference was typically a third of that, so a ranking of metals is the calculation's, and may not hold in real contacts. The 25 electron barriers that were calculated at 0.6 eV or less, with 1.5 eV or more for holes, were 0.5 eV too low on average. About a fifth of the library was added after this comparison: most of its magnets, ordered alloys and semimetals, every crystal of over 24 atoms, and those with Pr, Nd or a noble gas. Eleven electron barriers with those metals, seven of them Cr's, were then 0.77 eV off, or 0.43 without Cr on BN, which was 2.2 eV too low. Three more were stopped unfinished.", "properties": {"electron barrier": {"bar": "missed, with an error in a change of substrate of 0.63 eV, against a bar of 0.40 and 1.31 for predicting no change", "least_change_taken_as_resolved": "0.65 eV"}, "hole barrier": {"bar": "missed, with an error in a change of substrate of 0.80 eV, against a bar of 0.40 and 1.71 for predicting no change", "least_change_taken_as_resolved": "0.8 eV"}}, "failed": {"a barrier's change between two metals on one substrate": "an error of 0.44 eV, against a bar of 0.40 and 0.38 for predicting no change", "work of separation": "an error in a change of 1.04 J/m², against a bar of 0.45 and 0.54 for predicting no change"}}, "known_limit": "Against measurements of liquid metals on crystals with a gap, this method's works of separation did worse than predicting no change. They are those of ideal, clean faces, and can be many times the measured ones, above all on diamond, SiC and nitrides. Where our DFT code holds a lanthanide's 4f shell in the core, it uses pslibrary's PAW files with an added f projector. That projector was set by agreement with VASP, so a repeat in VASP isn't wholly independent.", "warnings": ["The 4f electrons of Gd are held in the core, as for a trivalent atom, by pslibrary's PAW files with an added f projector that was set by agreement with VASP.", "Only those faces of Gd₃Ga₅O₁₂ that have small cells were tried, so it may have one of lower energy.", "Nothing tests how far the two crystals would react in time, or whether this interface could be grown. Other faces, endings or oxygen contents can give very different values."], "caution": "Some of these results are doubtful; see the notes after them.", "substrate": {"formula": "Gd3Ga5O12", "space_group": "Ia-3d", "lattice_lengths_A": [12.321, 12.321, 12.321], "face": "(110)", "cells_in_the_ending": 1, "outer_planes_before_relaxing": "O, GdGa at 0.4 Å, O₃ at 0.9 Å, Gd₂Ga₂O₄ at 1.6 Å (the cut goes through a plane of O₄, and leaves it partly filled, with O)", "on_the_relaxed_bare_face": "each element's outermost atom lies at a depth of 0.0 Å for O, 0.7 Å for Gd and 0.7 Å for Ga", "hse06_gap_eV": 5.2, "r2scan_rvv10_gap_without_spin_orbit_coupling_eV": 4.09, "spin_orbit_coupling_included": true, "bare_ionisation_energy_eV": 6.67, "bare_electron_affinity_eV": 1.47}, "film": {"formula": "Ni2Si", "space_group": "Pnma", "lattice_lengths_A": [4.913, 3.698, 6.996], "face": "(001)", "cells_in_the_ending": 1, "outer_planes_before_relaxing": "Si, Ni at 0.4 Å, Ni at 1.2 Å, Si at 1.6 Å", "on_the_relaxed_bare_face": "each element's outermost atom lies at a depth of 0.0 Å for Si and 0.3 Å for Ni", "note": "The lattice lengths are the unstrained crystal's, and the bare levels the strained film's.", "bare_work_function_eV": 5.02}, "fit": "6 cells of Ni₂Si(001) on 1 of Gd₃Ga₅O₁₂(110), with [210] along [1-1-1], in 107.3 Å² and 344 atoms; the film is strained by +2.4% and −3.8% in the plane and +1.3% along its normal", "values": {"electron_barrier_eV": 1.47, "hole_barrier_eV": 3.73, "work_of_separation_J_per_m2": 2.29, "shortest_distance_across_A": 1.62, "interface_dipole_eV": 2.08}, "standard_errors": {}, "definitions": {"electron_barrier_eV": "The substrate's conduction edge less the Fermi level.", "hole_barrier_eV": "The Fermi level less the substrate's valence edge.", "work_of_separation_J_per_m2": "The energy to part the interface into two relaxed slabs, with the film still strained.", "shortest_distance_across_A": "The shortest distance between an atom of the substrate and one of the film.", "interface_dipole_eV": "How far joining raises the film's levels against the substrate's, from where a common vacuum level puts them."}, "search": ["the learned potential PET-MAD, with D3's dispersion, relaxed 96 placings of 3 pairs of endings, and has a work of separation of 2.45 J/m² for this one", "Gd₃Ga₅O₁₂ ends, before relaxing and in one cell of its face, in O, GdGa at 0.4 Å, O₃ at 0.9 Å, Gd₂Ga₂O₄ at 1.6 Å (the cut goes through a plane of O₄, and leaves it partly filled, with O)", "Ni₂Si ends, before relaxing and in one cell of its face, in Si, Ni at 0.4 Å, Ni at 1.2 Å, Si at 1.6 Å", "the potential has no spin, and was given Y in place of Gd"], "other_endings": ["in the same DFT with Ni₂Si ending in Ni, Si at 0.4 Å, Ni at 1.0 Å, Ni at 1.6 Å, which ranks 0.19 J/m² behind: electron barrier 1.18 eV, hole barrier 4.02 eV, dipole +1.85 eV and work of separation 2.04 J/m², with a bare work function of 4.50 eV for Ni₂Si and Si–O nearest across (its joined cell's furthest atom, of Si, moved 1.87 Å; less sure, for a rearranged joined cell)", "in the same DFT with Ni₂Si ending in Ni, Si at 0.6 Å, Ni at 1.0 Å, Ni at 1.9 Å, which ranks 0.25 J/m² behind: electron barrier 1.85 eV, hole barrier 3.35 eV, dipole +1.49 eV and work of separation 1.97 J/m², with a bare work function of 4.82 eV for Ni₂Si and Si–O nearest across (its joined cell's furthest atom, of Ni, moved 0.91 Å)"], "bonding": "shortest distance across 1.62 Å (Si–O, the film's atom first); contacts within 1.17 times their covalent radii and 0.7 Å of both atoms' shortest: Si–O 3.7 per nm² at 1.62–1.72 Å, Ni–O 3.7 per nm² at 1.92–2.18 Å, Ni–Ga 4.7 per nm² at 2.23–2.68 Å, Ni–Gd 3.7 per nm² at 2.87–3.55 Å, Si–Gd 3.7 per nm² at 2.95–3.46 Å", "structure": {"cell_A": [[10.67, 0.0, 0.0], [-3.557, 10.06, 0.0], [0.0, 0.0, 50.4]], "symbols": "O Gd Ga O O O Gd Gd Ga Ga O O O O O O O O Ga Ga Ga Ga O O O O O O O O Gd Gd Ga Ga O O O O Gd Gd Ga Ga O O O O Gd Gd Ga Ga O O O O O O O O Ga Ga Ga Ga O O O O O O O O Gd Gd Ga Ga O O O O Gd Gd Ga Ga O O O O Gd Gd Ga Ga O O O O O O O O Ga Ga Ga Ga O O O O O O O O Gd Gd Ga Ga O O O O Gd Gd Ga Ga O O O O Gd Gd Ga Ga O O O O O O O O Ga Ga Ga Ga O O O O O O O O Gd Gd Ga Ga O O O O Gd Gd Ga Ga O O O O Gd Gd Ga Ga O O O O O O O O Ga Ga Ga Ga O O O O O O O O Gd Gd Ga Ga O O O Gd Ga O Ni Ni Si Ni Ni Si Ni Ni Si Ni Ni Si Ni Ni Si Ni Ni Si Ni Ni Si Ni Ni Si Ni Ni Si Ni Ni Si Ni Ni Si Ni Ni Si Ni Ni Si Ni Ni Si Ni Ni Si Ni Ni Si Ni Ni Si Ni Ni Si Ni Ni Si Ni Ni Si Ni Ni Si Ni Ni Si Ni Ni Si Ni Ni Si Ni Ni Si Ni Ni Si Ni Ni Si Ni Ni Si Ni Ni Si Ni Ni Si Ni Ni Si Ni Ni Si Ni Ni Si Ni Ni Si Ni Ni Si Ni Ni Si Ni Ni Si Ni Ni Si Ni Ni Si Ni Ni Si Ni Ni Si Ni Ni Si Ni Ni Si Ni Ni Si Ni Ni Si Ni Ni Si Ni Ni Si Ni Ni Si", "substrate_atoms": 200, "positions_from_the_learned_potential_A": [[2.56, 2.53, 7.11], [6.32, 5.04, 7.8], [4.1, 2.23, 7.81], [5.38, 1.04, 7.91], [2.32, 5.17, 8.18], [-0.43, 5.06, 8.11], [0.99, 3.29, 8.4], [0.98, 6.77, 8.64], [4.29, 8.15, 8.78], [8.16, 1.79, 8.72], [9.82, 1.32, 8.37], [2.63, 8.53, 8.46], [7.59, 6.22, 8.87], [4.85, 3.75, 8.74], [4.89, 6.44, 8.77], [7.63, 3.52, 8.73], [0.24, 8.87, 9.34], [1.49, 1.21, 9.46], [-0.01, 0.18, 9.74], [-1.66, 5.09, 9.55], [3.52, 5.0, 9.6], [1.76, 10.02, 9.47], [7.11, 1.03, 9.97], [5.54, 8.97, 9.77], [2.28, 3.66, 10.37], [-0.49, 6.43, 10.42], [-0.56, 3.7, 10.43], [2.34, 6.36, 10.5], [-2.67, 8.69, 10.63], [4.42, 1.46, 10.63], [6.35, 6.92, 10.67], [6.22, 3.09, 10.72], [2.61, 1.88, 10.72], [-0.85, 8.24, 10.64], [4.83, 4.97, 11.1], [7.64, 5.02, 11.15], [2.27, 9.33, 11.38], [10.12, 0.77, 11.47], [0.89, 5.03, 11.78], [7.97, 0.0, 11.87], [2.67, 7.58, 11.82], [9.74, 2.55, 11.8], [4.48, 7.76, 12.16], [7.96, 2.33, 12.2], [-0.49, 8.73, 12.41], [2.25, 1.33, 12.44], [4.44, 0.62, 12.83], [-2.65, 9.42, 12.88], [8.01, 5.63, 12.84], [4.44, 4.42, 12.83], [5.45, 2.86, 12.87], [7.01, 7.2, 12.87], [0.12, 3.26, 13.13], [1.66, 6.8, 13.13], [-0.87, 5.91, 13.22], [2.65, 4.15, 13.22], [5.8, 9.47, 13.72], [6.64, 0.59, 13.72], [7.11, 2.51, 13.95], [1.78, 2.51, 13.95], [5.34, 7.54, 13.95], [0.0, 7.54, 13.95], [4.87, 5.62, 14.19], [7.58, 4.44, 14.19], [0.87, 9.18, 14.68], [0.91, 0.88, 14.68], [3.43, 1.77, 14.77], [-1.66, 8.29, 14.77], [8.77, 2.18, 15.01], [3.68, 7.88, 15.01], [-0.89, 4.4, 15.04], [2.67, 5.66, 15.04], [2.67, 9.43, 15.04], [9.78, 0.63, 15.04], [0.47, 6.38, 15.5], [1.31, 3.68, 15.5], [6.21, 7.36, 15.73], [6.24, 2.7, 15.73], [2.67, 0.0, 16.13], [6.22, 5.03, 16.13], [-2.67, 7.54, 16.13], [4.45, 2.51, 16.13], [8.42, 5.79, 16.52], [4.03, 4.27, 16.52], [9.42, 0.05, 16.76], [3.03, 10.01, 16.76], [4.45, 8.17, 17.22], [8.0, 1.89, 17.22], [0.89, 3.14, 17.22], [0.89, 6.92, 17.22], [2.69, 6.48, 17.25], [-0.91, 3.58, 17.25], [4.08, 1.31, 17.49], [-2.3, 8.75, 17.49], [1.25, 1.37, 17.58], [0.52, 8.69, 17.58], [7.24, 3.95, 18.07], [5.21, 6.11, 18.07], [3.56, 5.03, 18.31], [5.34, 0.0, 18.31], [0.0, 0.0, 18.31], [-1.78, 5.03, 18.31], [-0.12, 6.11, 18.54], [1.9, 3.95, 18.54], [5.86, 8.69, 19.03], [6.59, 1.37, 19.03], [3.03, 8.75, 19.13], [9.42, 1.31, 19.13], [4.43, 3.58, 19.36], [8.02, 6.48, 19.36], [2.67, 1.89, 19.4], [-0.89, 8.17, 19.4], [6.22, 6.92, 19.4], [6.22, 3.14, 19.4], [-2.3, 10.01, 19.85], [4.08, 0.05, 19.85], [-1.31, 4.27, 20.09], [3.09, 5.79, 20.09], [8.0, 0.0, 20.48], [0.89, 5.03, 20.48], [-0.89, 2.51, 20.48], [2.67, 7.54, 20.48], [0.91, 2.7, 20.88], [0.87, 7.36, 20.88], [6.64, 3.68, 21.11], [5.8, 6.38, 21.11], [8.0, 5.66, 21.57], [4.45, 4.4, 21.57], [4.45, 0.63, 21.57], [-2.67, 9.43, 21.57], [-1.66, 7.88, 21.61], [3.43, 2.18, 21.61], [3.68, 8.29, 21.84], [8.77, 1.77, 21.84], [6.24, 0.88, 21.94], [6.21, 9.18, 21.94], [2.25, 4.44, 22.43], [-0.47, 5.62, 22.43], [0.0, 7.54, 22.66], [5.34, 7.54, 22.66], [1.78, 2.51, 22.66], [7.11, 2.51, 22.66], [1.31, 0.59, 22.9], [0.47, 9.47, 22.9], [7.98, 4.15, 23.39], [4.46, 5.91, 23.39], [6.99, 6.8, 23.48], [5.46, 3.26, 23.48], [1.66, 7.2, 23.75], [0.13, 2.83, 23.75], [2.67, 9.42, 23.7], [9.78, 0.64, 23.74], [-0.87, 4.38, 23.72], [2.66, 5.65, 23.76], [7.59, 1.37, 24.18], [4.85, 8.73, 24.18], [2.61, 2.31, 24.44], [-0.86, 7.76, 24.45], [6.24, 5.02, 24.79], [-0.91, 10.05, 24.78], [4.39, 2.54, 24.78], [-2.65, 7.53, 24.84], [4.8, 0.77, 25.1], [-3.04, 9.3, 25.25], [2.31, 5.04, 25.49], [-0.48, 5.0, 25.4], [0.91, 3.16, 25.96], [0.85, 6.92, 25.96], [4.42, 8.14, 25.85], [8.03, 1.98, 25.86], [9.79, 1.39, 25.92], [2.64, 8.66, 25.95], [7.62, 6.31, 26.17], [4.79, 3.7, 26.15], [4.87, 6.4, 26.18], [7.57, 3.7, 26.33], [0.14, 9.01, 26.86], [1.74, 1.14, 26.87], [-3.4, 10.04, 27.03], [-1.68, 5.06, 26.98], [3.62, 5.06, 26.95], [5.21, 0.1, 26.81], [6.87, 1.08, 27.05], [5.5, 8.87, 27.18], [2.45, 3.62, 27.97], [-0.62, 6.52, 27.55], [-0.55, 3.65, 27.58], [2.43, 6.42, 27.7], [-2.63, 8.64, 28.19], [4.56, 1.42, 28.08], [6.33, 6.9, 27.96], [6.09, 3.23, 28.04], [2.7, 1.59, 28.4], [-0.79, 8.16, 28.35], [4.91, 5.08, 28.41], [7.74, 5.18, 28.62], [10.15, 0.82, 28.65], [8.04, 0.09, 28.62], [-0.72, 2.67, 29.09], [7.99, 2.35, 29.12], [2.89, 6.08, 43.29], [5.31, 6.94, 42.78], [4.65, 4.82, 42.5], [7.28, 5.75, 41.92], [3.53, 6.31, 41.0], [6.13, 7.23, 40.67], [5.49, 5.11, 40.02], [7.86, 5.95, 39.41], [3.76, 6.39, 38.76], [5.91, 7.15, 38.39], [4.97, 4.93, 37.51], [7.15, 5.7, 37.16], [3.02, 6.12, 36.49], [5.39, 6.96, 35.88], [4.71, 4.79, 35.28], [7.38, 5.8, 34.92], [3.54, 6.33, 34.12], [6.29, 7.23, 33.56], [5.42, 5.19, 33.15], [8.02, 5.95, 32.49], [3.71, 6.24, 31.89], [5.99, 6.49, 31.17], [4.23, 4.89, 30.19], [7.88, 5.57, 30.23], [7.64, 7.76, 43.29], [-0.61, 8.62, 42.78], [-1.28, 6.49, 42.5], [1.35, 7.42, 41.92], [-2.4, 7.98, 41.0], [0.2, 8.9, 40.67], [-0.44, 6.79, 40.02], [1.93, 7.63, 39.41], [-2.17, 8.06, 38.76], [-0.02, 8.83, 38.39], [-0.95, 6.61, 37.51], [1.22, 7.38, 37.16], [7.76, 7.8, 36.49], [-0.54, 8.64, 35.88], [-1.15, 6.53, 35.24], [1.43, 7.46, 34.88], [-2.26, 8.04, 33.94], [0.2, 8.9, 33.58], [-0.31, 6.76, 33.06], [1.99, 7.69, 32.47], [-2.37, 8.08, 31.61], [1.12, 8.36, 30.2], [-0.85, 6.86, 30.6], [2.37, 6.76, 29.28], [1.71, 9.44, 43.29], [7.69, 0.23, 42.78], [3.46, 8.17, 42.5], [6.09, 9.1, 41.92], [2.34, 9.66, 41.0], [8.5, 0.52, 40.67], [4.3, 8.47, 40.02], [6.67, 9.31, 39.41], [2.57, 9.74, 38.76], [8.28, 0.44, 38.39], [3.79, 8.28, 37.51], [5.96, 9.05, 37.16], [1.83, 9.48, 36.49], [7.76, 0.26, 35.88], [3.58, 8.25, 35.23], [6.2, 9.1, 34.91], [2.44, 9.71, 33.9], [8.48, 0.51, 33.72], [4.44, 8.34, 32.96], [6.72, 9.42, 32.56], [2.54, 9.77, 31.47], [8.25, 0.31, 31.51], [3.7, 8.04, 30.52], [5.86, 8.59, 30.7], [10.01, 1.05, 43.29], [1.76, 1.91, 42.78], [-2.47, 9.85, 42.5], [3.72, 0.72, 41.92], [-0.03, 1.28, 41.0], [2.57, 2.2, 40.67], [1.93, 0.08, 40.02], [4.3, 0.92, 39.41], [0.2, 1.36, 38.76], [2.35, 2.12, 38.39], [-2.14, 9.96, 37.51], [3.59, 0.67, 37.16], [10.13, 1.09, 36.49], [1.83, 1.93, 35.88], [-2.31, 9.9, 35.21], [3.79, 0.75, 34.85], [0.02, 1.31, 34.02], [2.58, 2.15, 33.48], [1.94, 0.08, 32.8], [4.27, 0.79, 32.36], [0.23, 1.39, 31.71], [2.46, 1.81, 30.77], [-2.98, 9.8, 30.11], [-0.58, 9.69, 30.66], [4.08, 2.73, 43.29], [6.5, 3.59, 42.78], [5.83, 1.46, 42.5], [8.46, 2.39, 41.92], [4.71, 2.95, 41.0], [7.32, 3.87, 40.67], [6.67, 1.76, 40.02], [9.04, 2.6, 39.41], [4.94, 3.03, 38.76], [7.1, 3.8, 38.39], [6.16, 1.58, 37.51], [8.33, 2.35, 37.16], [4.2, 2.77, 36.49], [6.57, 3.61, 35.88], [5.94, 1.51, 35.21], [8.53, 2.42, 34.88], [4.74, 2.93, 33.85], [7.31, 3.9, 33.67], [6.72, 1.81, 32.94], [9.04, 2.7, 32.26], [4.77, 2.86, 31.33], [6.72, 4.03, 31.49], [4.92, 1.0, 30.02], [7.29, 2.11, 30.65], [8.82, 4.41, 43.29], [0.57, 5.26, 42.78], [-0.1, 3.14, 42.5], [2.53, 4.07, 41.92], [-1.22, 4.63, 41.0], [1.39, 5.55, 40.67], [0.75, 3.44, 40.02], [3.12, 4.28, 39.41], [-0.99, 4.71, 38.76], [1.17, 5.47, 38.39], [0.23, 3.25, 37.51], [2.4, 4.02, 37.16], [8.94, 4.45, 36.49], [0.64, 5.29, 35.88], [-0.02, 3.18, 35.3], [2.61, 4.06, 34.83], [-1.22, 4.62, 34.0], [1.53, 5.58, 33.48], [0.77, 3.49, 33.19], [3.0, 4.04, 32.19], [-0.72, 4.87, 31.72], [1.43, 5.67, 30.99], [0.51, 3.35, 30.82], [2.26, 3.92, 29.65]], "relaxed_positions_A": [[2.56, 2.53, 7.11], [6.32, 5.04, 7.8], [4.1, 2.23, 7.81], [5.38, 1.04, 7.91], [2.32, 5.17, 8.18], [-0.43, 5.06, 8.11], [0.99, 3.29, 8.4], [0.98, 6.77, 8.64], [4.29, 8.15, 8.78], [8.16, 1.79, 8.72], [9.82, 1.32, 8.37], [2.63, 8.53, 8.46], [7.59, 6.22, 8.87], [4.85, 3.75, 8.74], [4.89, 6.44, 8.77], [7.63, 3.52, 8.73], [0.24, 8.87, 9.34], [1.49, 1.21, 9.46], [-0.01, 0.18, 9.74], [-1.66, 5.09, 9.55], [3.52, 5.0, 9.6], [1.76, 10.02, 9.47], [7.11, 1.03, 9.97], [5.54, 8.97, 9.77], [2.28, 3.66, 10.37], [-0.49, 6.43, 10.42], [-0.56, 3.7, 10.43], [2.34, 6.36, 10.5], [-2.67, 8.69, 10.63], [4.42, 1.46, 10.63], [6.35, 6.92, 10.67], [6.22, 3.09, 10.72], [2.61, 1.88, 10.72], [-0.85, 8.24, 10.64], [4.83, 4.97, 11.1], [7.64, 5.02, 11.15], [2.27, 9.33, 11.38], [10.12, 0.77, 11.47], [0.89, 5.03, 11.78], [7.97, 0.0, 11.87], [2.67, 7.58, 11.82], [9.74, 2.55, 11.8], [4.48, 7.76, 12.16], [7.96, 2.33, 12.2], [-0.49, 8.73, 12.41], [2.25, 1.33, 12.44], [4.44, 0.62, 12.83], [-2.65, 9.42, 12.88], [8.01, 5.63, 12.84], [4.44, 4.42, 12.83], [5.45, 2.86, 12.87], [7.01, 7.2, 12.87], [0.12, 3.26, 13.13], [1.66, 6.8, 13.13], [-0.87, 5.91, 13.22], [2.65, 4.15, 13.22], [5.8, 9.47, 13.72], [6.64, 0.59, 13.72], [7.11, 2.51, 13.95], [1.78, 2.51, 13.95], [5.34, 7.54, 13.95], [0.0, 7.54, 13.95], [4.87, 5.62, 14.19], [7.58, 4.44, 14.19], [0.87, 9.18, 14.68], [0.91, 0.88, 14.68], [3.43, 1.77, 14.77], [-1.66, 8.29, 14.77], [8.77, 2.18, 15.01], [3.68, 7.88, 15.01], [-0.89, 4.4, 15.04], [2.67, 5.66, 15.04], [2.67, 9.43, 15.04], [9.78, 0.63, 15.04], [0.47, 6.38, 15.5], [1.31, 3.68, 15.5], [6.21, 7.36, 15.73], [6.24, 2.7, 15.73], [2.67, 0.0, 16.13], [6.22, 5.03, 16.13], [-2.67, 7.54, 16.13], [4.45, 2.51, 16.13], [8.42, 5.79, 16.52], [4.03, 4.27, 16.52], [9.42, 0.05, 16.76], [3.03, 10.01, 16.76], [4.45, 8.17, 17.22], [8.0, 1.89, 17.22], [0.89, 3.14, 17.22], [0.89, 6.92, 17.22], [2.69, 6.48, 17.25], [-0.91, 3.58, 17.25], [4.08, 1.31, 17.49], [-2.3, 8.75, 17.49], [1.25, 1.37, 17.58], [0.52, 8.69, 17.58], [7.24, 3.95, 18.07], [5.21, 6.11, 18.07], [3.56, 5.03, 18.31], [5.34, 0.0, 18.31], [0.0, 0.0, 18.31], [-1.78, 5.03, 18.31], [-0.12, 6.11, 18.54], [1.9, 3.95, 18.54], [5.86, 8.69, 19.03], [6.59, 1.37, 19.03], [3.03, 8.75, 19.13], [9.42, 1.31, 19.13], [4.43, 3.58, 19.36], [8.02, 6.48, 19.36], [2.67, 1.89, 19.4], [-0.89, 8.17, 19.4], [6.22, 6.92, 19.4], [6.22, 3.14, 19.4], [-2.3, 10.01, 19.85], [4.08, 0.05, 19.85], [-1.31, 4.27, 20.09], [3.09, 5.79, 20.09], [8.0, 0.0, 20.48], [0.89, 5.03, 20.48], [-0.89, 2.51, 20.48], [2.67, 7.54, 20.48], [0.91, 2.7, 20.88], [0.87, 7.36, 20.88], [6.64, 3.68, 21.11], [5.8, 6.38, 21.11], [8.0, 5.66, 21.57], [4.45, 4.4, 21.57], [4.45, 0.63, 21.57], [-2.67, 9.43, 21.57], [-1.66, 7.88, 21.61], [3.43, 2.18, 21.61], [3.68, 8.29, 21.84], [8.77, 1.77, 21.84], [6.24, 0.88, 21.94], [6.21, 9.18, 21.94], [2.25, 4.44, 22.43], [-0.47, 5.62, 22.43], [0.0, 7.54, 22.66], [5.34, 7.54, 22.66], [1.78, 2.51, 22.66], [7.11, 2.51, 22.66], [1.31, 0.59, 22.9], [0.47, 9.47, 22.9], [7.98, 4.15, 23.39], [4.46, 5.91, 23.39], [6.99, 6.8, 23.48], [5.46, 3.26, 23.48], [1.66, 7.2, 23.73], [0.13, 2.84, 23.74], [2.67, 9.42, 23.73], [9.78, 0.64, 23.77], [-0.87, 4.39, 23.73], [2.66, 5.65, 23.76], [7.59, 1.39, 24.21], [4.87, 8.72, 24.19], [2.63, 2.31, 24.42], [-0.88, 7.75, 24.43], [6.24, 5.02, 24.83], [-0.9, 10.05, 24.83], [4.4, 2.54, 24.79], [-2.65, 7.53, 24.85], [4.83, 0.78, 25.12], [-3.05, 9.28, 25.3], [2.33, 5.03, 25.48], [-0.5, 5.0, 25.41], [0.92, 3.16, 26.0], [0.84, 6.92, 25.98], [4.45, 8.17, 25.89], [8.03, 1.99, 25.91], [9.78, 1.39, 25.96], [2.67, 8.67, 25.99], [7.61, 6.33, 26.2], [4.77, 3.69, 26.17], [4.87, 6.42, 26.2], [7.57, 3.71, 26.38], [0.14, 9.01, 26.87], [1.75, 1.12, 26.88], [-3.4, 10.05, 27.07], [-1.7, 5.05, 27.02], [3.62, 5.07, 26.95], [5.23, 0.08, 26.82], [6.88, 1.09, 27.1], [5.52, 8.91, 27.21], [2.46, 3.59, 28.03], [-0.66, 6.53, 27.55], [-0.56, 3.65, 27.6], [2.4, 6.38, 27.69], [-2.6, 8.69, 28.3], [4.56, 1.39, 28.07], [6.33, 6.92, 28.04], [6.06, 3.2, 28.14], [2.7, 1.56, 28.43], [-0.74, 8.14, 28.43], [4.89, 5.1, 28.41], [7.75, 5.19, 28.7], [10.2, 0.85, 28.7], [8.06, 0.15, 28.72], [-0.62, 2.71, 29.13], [8.02, 2.4, 29.2], [2.86, 6.12, 43.39], [5.28, 6.98, 42.87], [4.61, 4.85, 42.59], [7.24, 5.78, 42.02], [3.49, 6.34, 41.09], [6.09, 7.26, 40.76], [5.45, 5.15, 40.12], [7.82, 5.99, 39.51], [3.72, 6.42, 38.85], [5.87, 7.19, 38.49], [4.94, 4.97, 37.61], [7.11, 5.74, 37.26], [2.98, 6.16, 36.59], [5.35, 7.0, 35.98], [4.67, 4.83, 35.39], [7.34, 5.83, 35.0], [3.52, 6.37, 34.21], [6.32, 7.32, 33.63], [5.45, 5.3, 33.32], [8.0, 5.99, 32.51], [3.68, 6.25, 32.0], [5.94, 6.5, 31.27], [4.13, 5.07, 30.18], [7.79, 5.49, 30.33], [7.6, 7.8, 43.39], [-0.65, 8.65, 42.87], [-1.32, 6.53, 42.59], [1.31, 7.46, 42.02], [-2.44, 8.02, 41.09], [0.17, 8.94, 40.76], [-0.48, 6.83, 40.12], [1.89, 7.67, 39.51], [-2.21, 8.1, 38.85], [-0.05, 8.86, 38.49], [-0.99, 6.65, 37.61], [1.18, 7.41, 37.26], [7.72, 7.84, 36.59], [-0.58, 8.68, 35.98], [-1.21, 6.55, 35.36], [1.41, 7.49, 34.98], [-2.28, 8.08, 34.06], [0.25, 8.95, 33.68], [-0.33, 6.81, 33.24], [1.97, 7.74, 32.52], [-2.39, 8.14, 31.75], [1.06, 8.22, 30.21], [-0.89, 6.86, 30.78], [2.42, 6.73, 29.26], [1.67, 9.48, 43.39], [7.65, 0.27, 42.87], [3.42, 8.21, 42.59], [6.05, 9.14, 42.02], [2.3, 9.7, 41.09], [8.46, 0.56, 40.76], [4.27, 8.5, 40.12], [6.64, 9.34, 39.51], [2.53, 9.78, 38.85], [8.24, 0.48, 38.49], [3.75, 8.32, 37.61], [5.92, 9.09, 37.26], [1.79, 9.52, 36.59], [7.72, 0.29, 35.98], [3.54, 8.29, 35.31], [6.15, 9.14, 34.98], [2.47, 9.77, 33.94], [8.46, 0.55, 33.79], [4.44, 8.35, 33.04], [6.7, 9.53, 32.6], [2.42, 9.76, 31.44], [8.1, 0.3, 31.59], [3.67, 8.02, 30.57], [5.79, 8.59, 30.83], [9.97, 1.09, 43.39], [1.72, 1.95, 42.87], [-2.5, 9.88, 42.59], [3.68, 0.75, 42.02], [-0.07, 1.31, 41.09], [2.54, 2.23, 40.76], [1.9, 0.12, 40.12], [4.26, 0.96, 39.51], [0.16, 1.39, 38.85], [2.32, 2.16, 38.49], [-2.18, 10.0, 37.61], [3.55, 0.71, 37.26], [10.09, 1.13, 36.59], [1.79, 1.97, 35.98], [-2.37, 9.93, 35.33], [3.76, 0.79, 34.92], [0.03, 1.34, 34.13], [2.58, 2.21, 33.57], [1.97, 0.1, 32.94], [4.27, 0.89, 32.43], [0.36, 1.43, 31.82], [2.41, 1.75, 30.77], [-3.03, 9.74, 30.15], [-0.56, 9.61, 30.85], [4.04, 2.77, 43.39], [6.46, 3.62, 42.87], [5.8, 1.5, 42.59], [8.43, 2.43, 42.02], [4.68, 2.99, 41.09], [7.28, 3.91, 40.76], [6.64, 1.8, 40.12], [9.01, 2.64, 39.51], [4.91, 3.07, 38.85], [7.06, 3.83, 38.49], [6.12, 1.62, 37.61], [8.29, 2.38, 37.26], [4.17, 2.81, 36.59], [6.53, 3.65, 35.98], [5.89, 1.55, 35.28], [8.47, 2.45, 34.96], [4.76, 3.02, 33.9], [7.27, 3.93, 33.72], [6.69, 1.87, 32.96], [9.17, 2.63, 32.45], [4.68, 2.82, 31.24], [6.51, 4.07, 31.56], [4.7, 0.89, 30.02], [7.63, 2.36, 30.84], [8.79, 4.45, 43.39], [0.53, 5.3, 42.87], [-0.13, 3.18, 42.59], [2.5, 4.11, 42.02], [-1.25, 4.67, 41.09], [1.35, 5.59, 40.76], [0.71, 3.47, 40.12], [3.08, 4.31, 39.51], [-1.02, 4.75, 38.85], [1.13, 5.51, 38.49], [0.2, 3.29, 37.61], [2.37, 4.06, 37.26], [8.91, 4.49, 36.59], [0.61, 5.32, 35.98], [-0.08, 3.2, 35.4], [2.59, 4.11, 34.92], [-1.27, 4.65, 34.1], [1.53, 5.62, 33.52], [0.76, 3.54, 33.32], [2.96, 4.04, 32.15], [-0.68, 4.9, 31.9], [1.42, 5.74, 31.02], [0.53, 3.4, 30.92], [2.27, 3.91, 29.71]], "largest_force_eV_per_A": 0.077}, "notes_on_the_results": {"warnings": ["Gd₃Ga₅O₁₂'s bare levels, and so the dipole, are those of its partly filled plane, and may be far from a real surface's. So may the line-up, where the crystals hardly bond.", "The joined cell has rearranged, moving an atom of Ni in Ni₂Si by 1.8 Å, and another search could end elsewhere."]}, "run_times": ["structure search with the learned potential PET-MAD and D3 (344 atoms): 1,674 s on 16 vCPUs (Intel Xeon).", "r²SCAN+rVV10 potentials and edges of a bulk crystal in our DFT code (80 atoms): 51 s on 16 vCPUs (Intel Xeon).", "HSE06 band edges of a bulk crystal in our DFT code (80 atoms): 494 s on 60 vCPUs (AMD EPYC).", "r²SCAN+rVV10 relaxation of a slab in our DFT code, 7 runs (344 atoms): 5,294 to 11,680 s each on 60 vCPUs (Intel Xeon).", "r²SCAN+rVV10 single point of a slab in our DFT code, 3 runs (344 atoms): 2,377 to 3,231 s each on 60 vCPUs (Intel Xeon).", "r²SCAN+rVV10 relaxation of a slab in our DFT code (200 atoms): 2,914 s on 16 vCPUs (AMD EPYC).", "r²SCAN+rVV10 single point of a slab in our DFT code (200 atoms): 764 s on 16 vCPUs (AMD EPYC).", "r²SCAN+rVV10 relaxation of a slab in our DFT code, 3 runs (144 atoms): 266 to 323 s each on 16 vCPUs (AMD EPYC).", "r²SCAN+rVV10 single point of a slab in our DFT code, 3 runs (144 atoms): 92 to 165 s each on 16 vCPUs (AMD EPYC, Intel Xeon)."]}